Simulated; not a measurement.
{"reaction": "GeCl2 + GeH3 → GeCl + GeH3Cl", "what": "Abstraction in the gas: GeH3 takes Cl from Ge.", "about": "One reaction of two uncharged molecules in the gas. The first is a precursor for atomic layer or chemical vapour deposition, a fragment of one or the product of its earlier exchanges, and the other a co-reactant, etchant, by-product or radical that it may meet. Such reactions run where doses overlap, and are only analogues of those on a surface. The reaction was listed by rule, so the same pair may react faster in another way, and its molecules may never have been made. Each is taken as a monomer, though some, such as BH3 and many of Al's, dimerise. Formulas show which atoms are joined, and no multiple bonds.", "method": {"program": "PySCF 2.15.1, in Gaussian basis sets with density fitting. Elements beyond Kr have scalar-relativistic core potentials, and lighter ones no relativity.", "search": "The learned potential OrbMol-v2 searched each molecule's shapes, conformers and spins. It sought the path from random guesses with the bonds half made, and by drawing the free molecules together, and followed each saddle down on both sides. Isomers of one complex are taken to interconvert freely.", "structures": "The lowest few forms of each molecule and the lowest path's saddles were relaxed in ωB97X-D3(BJ), in def2-TZVP with def2-SVP on C and H. So were that path's intermediates, and the reactants' complex and the deepest one where the potential binds them by over 34 kJ/mol, in one whole spin. That functional also gave the harmonic vibrations (by finite differences), the dipoles, the Mayer bond orders and the Hirshfeld charges, whose free atoms are spherical, spin-restricted Hartree–Fock ones.", "energies": "Single points on those structures in def2-TZVPD, with no counterpoise correction. ωB97M-V is the main method, and each molecule has the spin that is lowest in it. Open shells are unrestricted, and so is a singlet saddle, pair's complex or molecule with a partly filled d shell, where ωB97X-D3(BJ) finds that lower. Those states were tested for stability only in that functional, from which the others start. The d⁰ molecules of Cr, Ru and Os were tested too, unless a doubt says otherwise, but are taken as open shells only where all four functionals prefer that by 8 kJ/mol or more, since exact exchange favours it. Other singlet molecules are restricted and untested. r²SCAN has no exact exchange, and usually puts barriers too low. Spin–orbit coupling is left out, but for the levels of free O, OH and halogen atoms, which are from separate first-order PBE0 runs in our DFT code.", "CCSD(T)": "On restricted Hartree–Fock orbitals with a frozen core, in def2-TZVPP, plus MP2's change on going to def2-QZVPP. It isn't extrapolated to a complete basis. Transition metals' outer s and p shells, and the d shells of Ga to Br and In to I, are correlated in these valence bases with no counterpoise correction, which overbinds their saddles and complexes (by up to 26 kJ/mol, or 39%, in a few tests in MP2).", "thermal_terms": "Ideal gases at 1 bar, of rigid rotors with unscaled harmonic vibrations, each in one conformer. The entropy of modes under about 100 cm⁻¹ is damped by Grimme's formula. All the methods share these terms."}, "known_errors": ["Against measurements on small molecules, ωB97M-V missed three of our five marks. Its reaction enthalpies are off by 7 kJ/mol on average (8%) in 27 cases with no transition metal, which passed, and by 20 (24%) in 14 with one, which missed. Its 16 rates of abstraction are off threefold on average, which passed. Its 12 other rates are off twentyfold, and their changes between like cases by 106%, which missed. The worst are its only two of transition metals: Ti(NMe2)4 with NH3 is ten million times too slow, for no known reason, and Fe(CO)4 with H2, which changes spin, 20,000 times too fast. Its 20 activation energies are off by 7 kJ/mol (42%), which missed. In that order CCSD(T), which lacks that Ti case, is off by 6%, 16%, elevenfold, eightfold and 21%. Four more cases have no calculated rate. Nearly all the rates are of silanes and germanes, and none is of Mo, W, Ru, Rh or Ir, nor of an exchange between centres, a silylation, an addition to an oxo or a transfer of O.", "In 47 random cases with a rate, most of them small, a separate search from other random starts gave one over ten times higher in 1 (2%), by 300,000 times, and over ten times lower in 2.", "DFT refines only the potential's lowest saddle for a stage, unless that fails. "], "molecules": {"GeCl2": {"spin": "singlet", "reacting_bonds": ["Ge–Cl 2.17 Å, order 1.10"], "charges_e": ["Ge +0.37"], "dipole_D": 2.05, "symmetry_number": 2}, "GeH3": {"spin": "doublet", "dipole_D": 0.02, "symmetry_number": 3}, "GeCl": {"spin": "doublet", "dipole_D": 1.72, "symmetry_number": 1}, "GeH3Cl": {"spin": "singlet", "reacting_bonds": ["Ge–Cl 2.15 Å, order 1.01"], "charges_e": ["Ge +0.33"], "dipole_D": 2.04, "symmetry_number": 3}}, "reaction_enthalpy_at_298_K_kJ_mol": {"ωB97M-V": -2.4, "PW6B95-D3(BJ)": 0.9, "PBE0-D3(BJ)": 0.6, "r²SCAN-D4": 7.8, "CCSD(T)": -5.7, "range": "13.5 kJ/mol, of values near zero", "signs": "differ"}, "of_which_zero_point_kJ_mol": 8.6, "reaction_entropy_at_298_K_J_mol_K": -15.4, "ωB97M-V_reaction_free_energy_at_1_bar_kJ_mol": {"100 °C": 3.4, "200 °C": 5.0, "300 °C": 6.6, "400 °C": 8.2}, "paths": [{"whole_spin": "doublet", "tries": 312, "path": "The lowest found, which DFT didn't confirm whole, so it has no rate. A lower one may exist.", "stages": [{"no_saddle_in_DFT": "The potential has one between the reactants' complex and the products' complex. DFT converged one from it, but its descents didn't reach those minima.", "electronic_energy_of_the_potentials_saddle_over_the_free_reactants_kJ_mol": {"ωB97M-V": -7.1, "PW6B95-D3(BJ)": -19.4, "PBE0-D3(BJ)": -24.1, "r²SCAN-D4": -21.8, "range": "17.0 kJ/mol, 94% of their mean size", "signs": "agree"}}]}], "run_times": ["search over shapes, conformers and spins, with the learned potential OrbMol-v2, 4 runs (2 to 5 atoms): 11 to 24 s each on 4 vCPUs (AMD EPYC, Intel Xeon).", "ωB97X-D3(BJ) relaxations and vibrations, and single points in four functionals, in PySCF, 4 runs (2 to 5 atoms): 32 to 84 s each on 4 vCPUs (AMD EPYC, Intel Xeon).", "search for a reaction's path, with the learned potential OrbMol-v2, 2 runs (7 atoms): 140 to 236 s each on 16 vCPUs (AMD EPYC).", "ωB97X-D3(BJ) saddle search and vibrations, and single points in four functionals, in PySCF (7 atoms): 3,530 s on 8 vCPUs (Intel Xeon).", "ωB97X-D3(BJ) relaxation of a complex, in PySCF (7 atoms): 149 s on 8 vCPUs (AMD EPYC).", "CCSD(T) in a triple-zeta basis, and MP2 in that and a quadruple-zeta one, in PySCF, 4 runs (2 to 5 atoms): 40 to 65 s each on 4 vCPUs (AMD EPYC, Intel Xeon)."]}